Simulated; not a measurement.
{"reaction": "HfCp2Cl2 + cyclo[OSiH2OSiH2OSiH2] → Hf(OSiH2OSiH2OSiH2Cl)Cp2Cl", "site": "cyclo[OSiH2OSiH2OSiH2] stands for a siloxane ring of three Si. The surface is silica.", "what": "Exchange, which opens the ring. It breaks Hf–Cl and Si–O, and makes Hf–O and Si–Cl.", "abbreviations": {"Cp": "cyclopentadienyl, C5H5"}, "about": "In area-selective deposition, unwanted growth often starts at a few sites or flaws of the surface that should stay bare. This is one first reaction at such a site, of a precursor, a fragment of one, an inhibitor, a co-reactant or a by-product. The second reactant is a small molecule that stands for one site of a surface, and its other groups only cap the bonds that would go on into the solid. It's free in the gas, so it lacks the solid's stiffness, crowding and neighbouring sites, and a cap that bends round and binds can set a value or a trend. Each molecule is taken as a monomer, though some dimerise, as many of Al's do. The entropies and rates are those of two free molecules, so they don't give a chance of sticking to a surface. The reaction was listed by rule, so the same pair may react faster in another way, and its molecules may never have been made. A complex may be held by a cap, and needn't be the lowest. Formulas show which atoms were joined at the start, and no multiple bonds.", "method": {"program": "PySCF 2.15.1, in Gaussian basis sets with density fitting. Elements beyond Kr have scalar-relativistic core potentials, and lighter ones no relativity.", "search": "The learned potential OrbMol-v2 searched each molecule's shapes, conformers and spins. It sought the path from random guesses with the bonds half made, and by drawing the free molecules together, and followed each saddle down on both sides. Isomers of one complex are taken to interconvert freely.", "structures": "The lowest few forms of each molecule and the lowest path's saddles were relaxed in ωB97X-D3(BJ), in def2-TZVP with def2-SVP on C and H. So were that path's intermediates, and the reactants' complex and the deepest one where the potential binds them by over 34 kJ/mol, in one whole spin. That functional also gave the harmonic vibrations (by finite differences), the dipoles, the Mayer bond orders and the Hirshfeld charges, whose free atoms are spherical, spin-restricted Hartree–Fock ones.", "energies": "Single points on those structures in def2-TZVPD, with no counterpoise correction. ωB97M-V is the main method, and each molecule has the spin that is lowest in it. Open shells are unrestricted, and so is a singlet saddle, pair's complex or molecule with a partly filled d shell, where ωB97X-D3(BJ) finds that lower. Those states were tested for stability only in that functional, from which the others start. The d⁰ molecules of Cr, Ru and Os were tested too, unless a doubt says otherwise, but are taken as open shells only where all four functionals prefer that by 8 kJ/mol or more, since exact exchange favours it. Other singlet molecules are restricted and untested. r²SCAN has no exact exchange, and usually puts barriers too low. Spin–orbit coupling is left out, but for the levels of free O, OH and halogen atoms, which are from separate first-order PBE0 runs in our DFT code.", "thermal_terms": "Ideal gases at 1 bar, of rigid rotors with unscaled harmonic vibrations, each in one conformer. The entropy of modes under about 100 cm⁻¹ is damped by Grimme's formula. All the methods share these terms.", "rates": "Transition-state theory from the free reactants over each saddle, with Eckart's tunnelling. That is in series with their meeting, as hard spheres 5 Å across, and with the products' parting, by detailed balance with such a meeting (or for a single product, with its falling apart at kT/h). They're forward rates, in the limit of high pressure, with any complex in a steady state. An error of 10 kJ/mol changes one eightfold at 300 °C. The shared entropies' error can be tenfold too, and isn't in the spread."}, "known_errors": ["Against measurements on small molecules, ωB97M-V missed three of our five marks. Its reaction enthalpies are off by 7 kJ/mol on average (8%) in 27 cases with no transition metal, which passed, and by 20 (24%) in 14 with one, which missed. Its 16 rates of abstraction are off threefold on average, which passed. Its 12 other rates are off twentyfold, and their changes between like cases by 106%, which missed. The worst are its only two of transition metals: Ti(NMe2)4 with NH3 is ten million times too slow, for no known reason, and Fe(CO)4 with H2, which changes spin, 20,000 times too fast. Its 20 activation energies are off by 7 kJ/mol (42%), which missed. In that order CCSD(T), which lacks that Ti case, is off by 6%, 16%, elevenfold, eightfold and 21%. Four more cases have no calculated rate. Nearly all the rates are of silanes and germanes, and none is of Mo, W, Ru, Rh or Ir, nor of an exchange between centres, a silylation, an addition to an oxo or a transfer of O.", "In 47 random cases with a rate, most of them small, a separate search from other random starts gave one over ten times higher in 1 (2%), by 300,000 times, and over ten times lower in 2.", "DFT refines only the potential's lowest saddle for a stage, unless that fails. ", "No site's model was checked against a measurement on a surface. So a small difference between two sites may be chance."], "molecules": {"HfCp2Cl2": {"spin": "singlet", "reacting_bonds": ["Hf–Cl 2.41 Å, order 1.03"], "charges_e": ["Hf +0.51"], "dipole_D": 4.73, "symmetry_number": 2}, "cyclo[OSiH2OSiH2OSiH2]": {"spin": "singlet", "reacting_bonds": ["Si–O 1.64 Å, order 1.11"], "charges_e": ["Si +0.51"], "dipole_D": 0.0, "symmetry_number": 6}, "Hf(OSiH2OSiH2OSiH2Cl)Cp2Cl": {"spin": "singlet", "reacting_bonds": ["Hf–O 1.97 Å, order 0.95", "Si–Cl 2.06 Å, order 1.09"], "charges_e": ["Hf +0.59", "Si +0.42"], "dipole_D": 4.09, "symmetry_number": 1}}, "the_parted_bond_in_the_product": "Hf–Cl 4.34 Å, order 0.00", "reaction_enthalpy_at_298_K_kJ_mol": {"ωB97M-V": -11.1, "PW6B95-D3(BJ)": -11.7, "PBE0-D3(BJ)": -10.6, "r²SCAN-D4": -8.5, "range": "3.2 kJ/mol, 31% of their mean size", "signs": "agree"}, "of_which_zero_point_kJ_mol": 0.1, "reaction_entropy_at_298_K_J_mol_K": -153.5, "ωB97M-V_reaction_free_energy_at_1_bar_kJ_mol": {"100 °C": 47.7, "200 °C": 65.0, "300 °C": 82.3, "400 °C": 99.7}, "paths": [{"whole_spin": "singlet", "tries": 184, "path": "The lowest found. A lower one may exist.", "stages": [{"imaginary_mode_cm-1": "92i", "enthalpy_over_the_free_reactants_at_298_K_kJ_mol": {"ωB97M-V": 85.4, "PW6B95-D3(BJ)": 76.0, "PBE0-D3(BJ)": 88.5, "r²SCAN-D4": 97.0, "range": "21.0 kJ/mol, 24% of their mean size", "signs": "agree"}, "of_which_zero_point_kJ_mol": 5.6, "entropy_at_298_K_J_mol_K": -202.5, "parting": ["Hf–Cl 2.89 Å, order 0.39", "Si–O 2.06 Å, order 0.47"], "forming": ["Hf–O 2.13 Å, order 0.48", "Si–Cl 2.17 Å, order 0.85"], "charge_on_the_first_reactants_atoms_e": 0.25, "structure_Å": "Hf 0.00 0.00 0.00; C 1.02 -1.12 2.03; H 2.11 -1.19 2.08; C 0.23 -0.07 2.54; H 0.60 0.79 3.09; C -1.12 -0.34 2.21; H -1.98 0.28 2.46; C -1.17 -1.60 1.56; H -2.06 -2.11 1.20; C 0.15 -2.08 1.43; H 0.46 -2.99 0.93; C -0.61 2.41 0.16; H -1.53 2.68 0.67; C -0.46 2.14 -1.23; H -1.27 2.11 -1.96; C 0.89 1.83 -1.47; H 1.33 1.52 -2.42; C 1.60 1.93 -0.24; H 2.66 1.73 -0.09; C 0.68 2.31 0.76; H 0.91 2.51 1.80; Cl 2.04 -1.09 -0.84; Cl -2.87 0.19 -0.31; O -0.85 -0.84 -1.77; Si -2.78 -1.56 -1.60; H -4.16 -1.92 -1.18; H -2.92 -1.18 -3.02; O -2.07 -3.02 -1.28; Si -0.86 -3.87 -1.99; H 0.12 -4.24 -0.95; H -1.42 -5.07 -2.63; O -0.15 -2.95 -3.15; Si -0.17 -1.31 -3.20; H -1.06 -0.88 -4.31; H 1.16 -0.74 -3.43"}], "lowest_complexes_found": [{"what": "the reactants' complex", "enthalpy_over_the_free_reactants_at_298_K_kJ_mol": {"ωB97M-V": -28.3, "PW6B95-D3(BJ)": -34.0, "PBE0-D3(BJ)": -26.3, "r²SCAN-D4": -21.4, "range": "12.6 kJ/mol, 46% of their mean size", "signs": "agree"}, "entropy_at_298_K_J_mol_K": -176.5, "parting": ["Hf–Cl 2.42 Å, order 0.94", "Si–O 1.65 Å, order 1.08"], "forming": ["Hf–O 4.83 Å, order 0.00", "Si–Cl 3.47 Å, order 0.03"], "charge_on_the_first_reactants_atoms_e": 0.1}]}], "rates": {"°C": [100, 200, 300, 400], "log10_rate_constant_cm3_per_molecule_and_s": {"ωB97M-V": [-29.0, -26.2, -24.4, -23.1], "PW6B95-D3(BJ)": [-27.6, -25.2, -23.6, -22.4], "PBE0-D3(BJ)": [-29.4, -26.6, -24.7, -23.4], "r²SCAN-D4": [-30.6, -27.5, -25.5, -24.0], "range": [3.0, 2.3, 1.9, 1.6]}, "ωB97M-V_log10_chance_per_collision": [-19.3, -16.6, -14.9, -13.6], "ωB97M-V_limited_at_300_°C_by": "a saddle", "ωB97M-V_tunnelling_factor_at_the_highest_saddle": [1.0, 1.0, 1.0, 1.0]}, "run_times": ["search over shapes, conformers and spins, with the learned potential OrbMol-v2, 2 runs (12 to 23 atoms): 23 to 182 s each on 4 vCPUs (AMD EPYC, Intel Xeon).", "ωB97X-D3(BJ) relaxations and vibrations, and single points in four functionals, in PySCF (23 atoms): 2,091 s on 16 vCPUs (AMD EPYC).", "ωB97X-D3(BJ) relaxations and vibrations, and single points in four functionals, in PySCF (12 atoms): 376 s on 8 vCPUs (AMD EPYC).", "search over shapes, conformers and spins, with the learned potential OrbMol-v2 (35 atoms): 253 s on 16 vCPUs (Intel Xeon).", "ωB97X-D3(BJ) relaxations and vibrations, and single points in four functionals, in PySCF (35 atoms): 11,993 s on 32 vCPUs (AMD EPYC).", "search for a reaction's path, with the learned potential OrbMol-v2, 2 runs (35 atoms): 1,863 to 1,960 s each on 16 vCPUs (AMD EPYC, Intel Xeon).", "ωB97X-D3(BJ) saddle search and vibrations, and single points in four functionals, in PySCF (35 atoms): 8,899 s on 32 vCPUs (AMD EPYC).", "ωB97X-D3(BJ) relaxation of a complex, its vibrations, and single points in four functionals, in PySCF (35 atoms): 9,677 s on 32 vCPUs (Intel Xeon)."]}